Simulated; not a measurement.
{"formula": "Ra2AgF6", "space_group": "Cmce", "property": "Bader charges", "method": {"name": "r²SCAN, with Bader's analysis of the density", "program": "our DFT code", "known_error": "In our tests on over 100 crystals, our DFT code's and VASP's mean charges of an element differed by 0.01 e in the median, and by about 0.3 e at most, in perchlorates, where our DFT code's match a calculation with all the electrons."}, "notes": ["Sites are numbered by element in the order of the structure's list, and are given only where an element's atoms differ by 0.05 e or more.", "A Bader charge is not an oxidation state: in a salt it's usually smaller, and in an alloy it also counts how the atoms share the space.", "Our own script averages the atoms' charges, and gives any maximum of the density on a bond between two like atoms of a non-metal or metalloid to those atoms.", "The values leave out spin–orbit coupling.", "The remaining notes are on the crystal's structure and ground state.", "Nearly all the compounds of Ra from which the hull is built are copies of like elements' compounds, so a missing competing phase is likelier than usual.", "r²SCAN can choose the wrong magnetic order, or give one to a crystal that really has none."], "caution": "The crystal's structure or ground state is in some doubt; see the notes after the results.", "values": {"mean_charges_e": {"Ag": 1.2, "Ra": 1.77, "F": -0.79}, "charges_of_unlike_sites_e": {"F1": -0.75, "F2": -0.86, "F3": -0.76}, "mean_basin_volumes_Å3": {"Ag": 14.9, "Ra": 27.3, "F": 14.4}}, "structure": {"cell": {"a": 16.292, "b": 6.218, "c": 6.163}, "sites": [["Ag", "4a", 0, 0, 0], ["Ra", "8d", 0.3466, 0, 0], ["F", "8d", 0.1275, 0, 0], ["F", "8e", 0.25, 0.252, 0.25], ["F", "8f", 0, 0.1519, 0.3079]], "relaxed_in": "r²SCAN", "starting_structure": "a guess, made by putting other elements into another crystal's structure, with its cell estimated from like compounds, by learned potentials and a fit to DFT's volumes"}, "ground_state": {"method": "r²SCAN", "program": "our DFT code", "energy_above_hull_meV_per_atom": 0, "magnetic_order": "ferromagnetic", "kind_of_order_is_decided_in_this_method": false}, "notes_on_the_results": {"notes": ["The remaining notes are on the crystal's structure and ground state.", "The magnetic order is undecided, since the lowest states are too close to rank with confidence.", "Without a U, the gap in r²SCAN of a compound with moments on an open d shell can be several times too narrow."]}, "run_times": {"this_property": ["Our DFT code, r²SCAN single point with Bader charges (18 atoms, 120 k-points, spin-polarised): 32 s on 16 vCPUs (Intel Xeon)."]}}